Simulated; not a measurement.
{"material": "Pm-3m ScPt(110) on I4₁/amd ZrSiO₄(110)", "family": "metals on semiconductors and insulators", "design": {"substrate": "ZrSiO4", "film": "ScPt", "fit": 1}, "method": "One abrupt interface between two stoichiometric slabs in vacuum, at 0 K, with the film strained to the substrate. Indices are on the axes of each space group's standard setting. Each crystal was relaxed beforehand in r²SCAN+rVV10 in VASP. The learned potential PET-MAD ranked its faces and endings, and with D3 chose the arrangement, and but for magnetic metals and some other magnets set the film's thinning and inner displacements and each slab's far face, which DFT holds as they are. r²SCAN+rVV10 in our DFT code (PAW, 480 eV, dipole correction) relaxed up to 6 Å on each side of the interface, and the same atoms of each slab alone, for up to three pairs of endings. The values are those of the pair with the highest work of separation less the cost of its two cuts, which is the potential's less what the bare slabs gain in DFT. Band edges are those of the unstrained bulk crystals in HSE06, plus any spin–orbit shift from r²SCAN in VASP, lined up by the atoms' potentials in each slab's middle, and followed to the interface along any field there.", "check_against_measurements": {"summary": "The barriers were compared with published measurements on 249 pairs, whatever face was measured and with a pair's two barriers related by its measured gap, and were 0.45 eV off for electrons and 0.53 for holes (root mean square), with the largest misses on wide gaps. Their differences between two substrates under one metal beat predicting none, though for electrons only narrowly without the gaps of over 5 eV, but those between two metals on one substrate didn't: they were 0.44 eV off against 0.38, though 70% of those measured at 0.2 eV or more had the right sign. The works were compared with those of 62 pairs, mostly from liquid drops on ceramics or glass and then raised by 28% (the median by which the solid metals' calculated surface energies exceed their liquids' measured surface tensions), and were 0.76 J/m² too high on average, most of all on nitrides, SiC and diamond, and their differences were worse than predicting none (1.04 against 0.54 J/m²). The dipole is unchecked. Where two metals' barriers were calculated to differ by 0.65 eV or more, the measured difference was typically a third of that, so a ranking of metals is the calculation's, and may not hold in real contacts. The 25 electron barriers that were calculated at 0.6 eV or less, with 1.5 eV or more for holes, were 0.5 eV too low on average. About a fifth of the library was added after this comparison: most of its magnets, ordered alloys and semimetals, every crystal of over 24 atoms, and those with Pr, Nd or a noble gas. Eleven electron barriers with those metals, seven of them Cr's, were then 0.77 eV off, or 0.43 without Cr on BN, which was 2.2 eV too low. Three more were stopped unfinished.", "properties": {"electron barrier": {"bar": "missed, with an error in a change of substrate of 0.63 eV, against a bar of 0.40 and 1.31 for predicting no change", "least_change_taken_as_resolved": "0.65 eV"}, "hole barrier": {"bar": "missed, with an error in a change of substrate of 0.80 eV, against a bar of 0.40 and 1.71 for predicting no change", "least_change_taken_as_resolved": "0.8 eV"}}, "failed": {"a barrier's change between two metals on one substrate": "an error of 0.44 eV, against a bar of 0.40 and 0.38 for predicting no change", "work of separation": "an error in a change of 1.04 J/m², against a bar of 0.45 and 0.54 for predicting no change"}}, "known_limit": "Against measurements of liquid metals on crystals with a gap, this method's works of separation did worse than predicting no change. They are those of ideal, clean faces, and can be many times the measured ones, above all on diamond, SiC and nitrides.", "warnings": ["Nothing tests how far the two crystals would react in time, or whether this interface could be grown. Other faces, endings or oxygen contents can give very different values."], "caution": "Some of these results are doubtful; see the notes after them.", "substrate": {"formula": "ZrSiO4", "space_group": "I4_1/amd", "lattice_lengths_A": [6.605, 6.605, 5.99], "face": "(110)", "cells_in_the_ending": 1, "outer_planes_before_relaxing": "O₂, ZrSi at 0.9 Å, O₂ at 1.7 Å, O₂ at 2.3 Å", "on_the_relaxed_bare_face": "each element's outermost atom lies at a depth of 0.0 Å for O, 0.8 Å for Si and 1.0 Å for Zr", "hse06_gap_eV": 6.49, "r2scan_rvv10_gap_without_spin_orbit_coupling_eV": 5.27, "spin_orbit_coupling_included": true, "bare_ionisation_energy_eV": 9.26, "bare_electron_affinity_eV": 2.77}, "film": {"formula": "ScPt", "space_group": "Pm-3m", "lattice_lengths_A": [3.282, 3.282, 3.282], "face": "(110)", "cells_in_the_ending": 1, "outer_planes_before_relaxing": "ScPt, ScPt at 2.3 Å", "on_the_relaxed_bare_face": "each element's outermost atom lies at a depth of 0.0 Å for Sc and 0.2 Å for Pt", "note": "The lattice lengths are the unstrained crystal's, and the bare levels the strained film's.", "bare_work_function_eV": 3.67}, "fit": "7 cells of ScPt(110) on 4 of ZrSiO₄(110), with [2-21] along [1-13], in 111.9 Å² and 262 atoms; the film is strained by +3.1% and +1.8% in the plane and −2.1% along its normal", "values": {"electron_barrier_eV": 1.6, "hole_barrier_eV": 4.89, "work_of_separation_J_per_m2": 1.31, "shortest_distance_across_A": 2.04, "interface_dipole_eV": -0.7}, "standard_errors": {}, "definitions": {"electron_barrier_eV": "The substrate's conduction edge less the Fermi level.", "hole_barrier_eV": "The Fermi level less the substrate's valence edge.", "work_of_separation_J_per_m2": "The energy to part the interface into two relaxed slabs, with the film still strained.", "shortest_distance_across_A": "The shortest distance between an atom of the substrate and one of the film.", "interface_dipole_eV": "How far joining raises the film's levels against the substrate's, from where a common vacuum level puts them."}, "search": ["the learned potential PET-MAD, with D3's dispersion, relaxed 32 placings, and has a work of separation of 1.54 J/m² for this one", "ZrSiO₄ ends, before relaxing and in one cell of its face, in O₂, ZrSi at 0.9 Å, O₂ at 1.7 Å, O₂ at 2.3 Å", "ScPt ends, before relaxing and in one cell of its face, in ScPt, ScPt at 2.3 Å"], "other_endings": [], "bonding": "shortest distance across 2.04 Å (Sc–O, the film's atom first); contacts within 1.17 times their covalent radii and 0.7 Å of both atoms' shortest: Sc–O 10.7 per nm² at 2.04–2.27 Å, Sc–Si 1.8 per nm² at 2.76 Å, Pt–Zr 5.4 per nm² at 2.94–3.03 Å", "structure": {"cell_A": [[0.918, 10.084, 0.0], [-11.097, 0.0, 0.0], [0.0, 0.0, 43.2]], "symbols": "O O Zr Si O O O O Zr Si O O O O Zr Si O O O O Zr Si O O O O Zr Si O O O O Zr Si O O O O Zr Si O O O O Zr Si O O O O Zr Si O O O O Zr Si O O O O Zr Si O O O O Zr Si O O O O Zr Si O O O O Zr Si O O O O Zr Si O O O O Zr Si O O O O Zr Si O O O O Zr Si O O O O Zr Si O O O O Zr Si O O O O Zr Si O O O O Zr Si O O O O Zr Si O O O O Zr Si O O O O Zr Si O O O O Zr Si O O O O Zr Si O O O O Zr Si O O O O Zr Si O O O O Zr Si O O O O Zr Si O O O O Zr Si O O Sc Pt Sc Pt Sc Pt Sc Pt Sc Pt Sc Pt Sc Pt Sc Pt Sc Pt Sc Pt Sc Pt Sc Pt Sc Pt Sc Pt Sc Pt Sc Pt Sc Pt Sc Pt Sc Pt Sc Pt Sc Pt Sc Pt Sc Pt Sc Pt Sc Pt Sc Pt Sc Pt Sc Pt Sc Pt Sc Pt Sc Pt Sc Pt Sc Pt Sc Pt Sc Pt", "substrate_atoms": 192, "positions_from_the_learned_potential_A": [[-1.35, 1.09, 7.12], [-6.5, 3.94, 7.11], [-5.09, 5.04, 8.15], [-6.71, 2.52, 7.91], [-2.51, 2.24, 8.85], [-5.36, 2.82, 8.87], [-4.23, 0.42, 9.55], [-3.65, 4.63, 9.56], [-3.93, 2.52, 10.38], [-7.87, 5.04, 10.41], [-5.68, 1.36, 11.27], [-2.18, 3.68, 11.26], [-4.95, 3.68, 11.86], [-2.91, 1.36, 11.86], [-6.71, 2.52, 12.73], [-5.09, 5.04, 12.73], [-6.39, 4.6, 13.59], [-1.47, 0.44, 13.59], [-2.63, 2.96, 14.2], [-5.24, 2.08, 14.2], [-7.86, 5.04, 15.07], [-3.93, 2.52, 15.07], [-4.08, 3.89, 15.93], [-3.79, 1.15, 15.93], [-1.01, 1.15, 16.54], [-6.85, 3.89, 16.54], [-2.77, -0.0, 17.4], [-6.71, 2.52, 17.4], [-2.46, 2.08, 18.26], [-5.4, 2.96, 18.26], [-4.24, 0.44, 18.87], [-3.62, 4.6, 18.87], [-3.93, 2.52, 19.74], [-7.86, 5.04, 19.74], [-5.71, 1.35, 20.63], [-2.15, 3.7, 20.64], [-4.94, 3.66, 21.25], [-2.92, 1.36, 21.23], [-6.73, 2.5, 22.07], [-5.09, 5.04, 22.08], [-6.37, 4.58, 22.96], [-1.42, 0.48, 22.91], [-2.6, 2.96, 23.46], [-5.25, 1.98, 23.51], [-4.63, 10.08, 24.53], [-3.92, 2.51, 24.24], [-4.14, 3.84, 25.12], [-3.75, 1.28, 25.3], [-3.67, 6.14, 7.12], [-8.81, 8.98, 7.11], [-7.41, 10.08, 8.15], [-9.02, 7.56, 7.91], [-4.83, 7.28, 8.85], [-7.68, 7.86, 8.87], [-6.54, 5.46, 9.55], [-5.96, 9.67, 9.56], [-6.25, 7.56, 10.38], [-0.0, 0.0, 10.41], [-8.0, 6.4, 11.27], [-4.49, 8.72, 11.26], [-7.27, 8.72, 11.86], [-5.23, 6.41, 11.86], [-9.02, 7.56, 12.73], [-7.41, 10.08, 12.73], [-8.71, 9.65, 13.59], [-3.79, 5.48, 13.59], [-4.94, 8.0, 14.2], [-7.55, 7.12, 14.2], [-10.18, 10.08, 15.07], [-6.25, 7.56, 15.07], [-6.39, 8.93, 15.93], [-6.1, 6.2, 15.93], [-3.33, 6.2, 16.54], [-9.17, 8.93, 16.54], [-5.09, 5.04, 17.4], [-9.02, 7.56, 17.4], [-4.78, 7.12, 18.26], [-7.72, 8.0, 18.26], [-6.56, 5.48, 18.87], [-5.94, 9.65, 18.87], [-6.25, 7.56, 19.74], [-10.18, 10.08, 19.74], [-8.03, 6.39, 20.63], [-4.47, 8.73, 20.63], [-7.26, 8.72, 21.23], [-5.24, 6.42, 21.25], [-9.08, 7.56, 22.04], [-7.41, 10.07, 22.11], [-8.76, 9.6, 22.9], [-3.81, 5.5, 22.97], [-4.93, 8.1, 23.5], [-7.58, 7.12, 23.45], [-7.8, 5.11, 24.38], [-6.26, 7.57, 24.24], [-6.43, 8.8, 25.3], [-6.03, 6.24, 25.12], [-6.9, 1.09, 7.12], [-0.95, 3.94, 7.11], [0.46, 5.04, 8.15], [-1.16, 2.52, 7.91], [-8.06, 2.24, 8.85], [0.18, 2.82, 8.87], [-9.78, 0.42, 9.55], [-9.19, 4.63, 9.56], [-9.48, 2.52, 10.38], [-2.32, 5.04, 10.41], [-0.14, 1.36, 11.27], [-7.72, 3.68, 11.26], [-10.5, 3.68, 11.86], [-8.46, 1.36, 11.86], [-1.16, 2.52, 12.73], [-10.64, 5.04, 12.73], [-0.85, 4.6, 13.59], [-7.02, 0.44, 13.59], [-8.18, 2.96, 14.2], [-10.78, 2.08, 14.2], [-2.32, 5.04, 15.07], [-9.48, 2.52, 15.07], [-9.63, 3.89, 15.93], [-9.33, 1.15, 15.93], [-6.56, 1.15, 16.54], [-1.3, 3.89, 16.54], [-7.41, 10.08, 17.4], [-1.16, 2.52, 17.4], [-8.01, 2.08, 18.26], [0.15, 2.96, 18.26], [-9.79, 0.44, 18.87], [-9.17, 4.6, 18.87], [-9.48, 2.52, 19.74], [-2.32, 5.04, 19.74], [-0.12, 1.36, 20.62], [-7.73, 3.68, 20.63], [-10.48, 3.69, 21.29], [-8.48, 1.37, 21.27], [-1.1, 2.52, 22.04], [0.46, 5.04, 22.17], [-0.81, 4.62, 23.09], [-7.09, 0.42, 23.05], [-8.14, 3.0, 23.64], [-10.77, 2.16, 23.67], [-10.18, 10.08, 24.35], [-9.4, 2.45, 24.52], [-9.32, 3.74, 25.59], [-9.23, 0.94, 25.09], [-9.22, 6.14, 7.12], [-3.26, 8.98, 7.11], [-1.86, 10.08, 8.15], [-3.47, 7.56, 7.91], [-10.37, 7.28, 8.85], [-2.13, 7.86, 8.87], [-0.99, 5.46, 9.55], [-0.41, 9.67, 9.56], [-0.7, 7.56, 10.38], [-5.55, 0.0, 10.41], [-2.45, 6.4, 11.27], [-10.04, 8.72, 11.26], [-1.72, 8.72, 11.86], [0.32, 6.41, 11.86], [-3.47, 7.56, 12.73], [-1.86, 10.08, 12.73], [-3.16, 9.65, 13.59], [-9.33, 5.48, 13.59], [0.61, 8.0, 14.2], [-2.0, 7.12, 14.2], [-4.63, 10.08, 15.07], [-0.7, 7.56, 15.07], [-0.84, 8.93, 15.93], [-0.55, 6.2, 15.93], [-8.88, 6.2, 16.54], [-3.62, 8.93, 16.54], [0.46, 5.04, 17.4], [-3.47, 7.56, 17.4], [-10.33, 7.12, 18.26], [-2.17, 8.0, 18.26], [-1.01, 5.48, 18.87], [-0.39, 9.65, 18.87], [-0.7, 7.56, 19.74], [-4.63, 10.08, 19.74], [-2.45, 6.4, 20.63], [-10.06, 8.72, 20.62], [-1.7, 8.71, 21.27], [0.3, 6.39, 21.29], [-3.45, 7.58, 22.07], [-2.77, 0.01, 22.11], [-3.09, 9.66, 23.05], [-9.38, 5.47, 23.09], [0.59, 7.93, 23.67], [-2.04, 7.08, 23.64], [-2.38, 4.97, 24.38], [-0.77, 7.63, 24.52], [-0.95, 9.14, 25.1], [-0.86, 6.34, 25.59], [-1.51, 0.72, 36.09], [-2.04, 3.59, 35.88], [-0.52, 2.88, 33.83], [-3.04, 1.44, 33.87], [-1.51, 0.73, 31.59], [-2.04, 3.61, 31.59], [-0.56, 2.81, 29.26], [-3.14, 1.45, 29.17], [-2.36, 0.34, 26.61], [-1.91, 3.62, 27.16], [-4.55, 2.16, 36.09], [-5.08, 5.03, 35.88], [-3.56, 4.32, 33.83], [-6.08, 2.88, 33.87], [-4.55, 2.17, 31.59], [-5.08, 5.05, 31.59], [-3.44, 4.32, 29.42], [-6.02, 2.9, 29.46], [-4.52, 2.57, 26.94], [-5.09, 5.04, 27.61], [-2.57, 6.48, 36.09], [-3.1, 9.36, 35.88], [-1.58, 8.64, 33.83], [-4.1, 7.2, 33.87], [-2.57, 6.49, 31.59], [-3.1, 9.37, 31.59], [-1.56, 8.67, 29.35], [-4.15, 7.18, 29.46], [-2.39, 6.48, 27.26], [-3.5, 8.97, 27.25], [-7.59, 3.6, 36.09], [-8.12, 6.47, 35.88], [-6.6, 5.76, 33.83], [-9.12, 4.32, 33.87], [-7.59, 3.61, 31.59], [-8.12, 6.49, 31.59], [-6.72, 5.77, 29.42], [-9.3, 4.29, 29.31], [-7.76, 3.6, 27.26], [-8.26, 6.45, 27.16], [-5.61, 7.92, 36.09], [-7.06, 0.71, 35.88], [-4.62, 10.08, 33.83], [-7.14, 8.64, 33.87], [-5.61, 7.93, 31.59], [-7.06, 0.73, 31.59], [-4.62, 10.08, 29.36], [-7.03, 8.63, 29.17], [-5.65, 7.5, 26.94], [-6.67, 1.1, 27.25], [-10.63, 5.04, 36.09], [-0.06, 7.92, 35.88], [-9.64, 7.2, 33.83], [-1.06, 5.76, 33.87], [-10.63, 5.05, 31.59], [-0.06, 7.93, 31.59], [-9.6, 7.27, 29.26], [-0.87, 5.79, 29.31], [-10.63, 5.04, 26.79], [-10.18, 8.69, 27.13], [-8.65, 9.36, 36.09], [-10.1, 2.15, 35.88], [-8.58, 1.44, 33.83], [-10.18, 10.08, 33.87], [-8.65, 9.37, 31.59], [-10.09, 2.17, 31.59], [-8.6, 1.42, 29.35], [-11.09, 0.0, 29.55], [-7.82, 9.73, 26.61], [-0.0, 1.38, 27.12]], "relaxed_positions_A": [[-1.35, 1.09, 7.12], [-6.5, 3.94, 7.11], [-5.09, 5.04, 8.15], [-6.71, 2.52, 7.91], [-2.51, 2.24, 8.85], [-5.36, 2.82, 8.87], [-4.23, 0.42, 9.55], [-3.65, 4.63, 9.56], [-3.93, 2.52, 10.38], [-7.87, 5.04, 10.41], [-5.68, 1.36, 11.27], [-2.18, 3.68, 11.26], [-4.95, 3.68, 11.86], [-2.91, 1.36, 11.86], [-6.71, 2.52, 12.73], [-5.09, 5.04, 12.73], [-6.39, 4.6, 13.59], [-1.47, 0.44, 13.59], [-2.63, 2.96, 14.2], [-5.24, 2.08, 14.2], [-7.86, 5.04, 15.07], [-3.93, 2.52, 15.07], [-4.08, 3.89, 15.93], [-3.79, 1.15, 15.93], [-1.01, 1.15, 16.54], [-6.85, 3.89, 16.54], [-2.77, 0.0, 17.4], [-6.71, 2.52, 17.4], [-2.46, 2.08, 18.26], [-5.4, 2.96, 18.26], [-4.24, 0.44, 18.87], [-3.62, 4.6, 18.87], [-3.93, 2.52, 19.74], [-7.86, 5.04, 19.74], [-5.72, 1.37, 20.59], [-2.15, 3.68, 20.6], [-4.93, 3.67, 21.21], [-2.92, 1.36, 21.2], [-6.74, 2.5, 22.08], [-5.09, 5.04, 22.06], [-6.38, 4.58, 22.93], [-1.41, 0.49, 22.88], [-2.6, 2.96, 23.42], [-5.23, 1.97, 23.44], [-4.63, 10.08, 24.54], [-3.93, 2.51, 24.2], [-4.18, 3.83, 25.07], [-3.76, 1.28, 25.27], [-3.67, 6.14, 7.12], [-8.81, 8.98, 7.11], [-7.41, 10.08, 8.15], [-9.02, 7.56, 7.91], [-4.83, 7.28, 8.85], [-7.68, 7.86, 8.87], [-6.54, 5.46, 9.55], [-5.96, 9.67, 9.56], [-6.25, 7.56, 10.38], [-0.0, 0.0, 10.41], [-8.0, 6.4, 11.27], [-4.49, 8.72, 11.26], [-7.27, 8.72, 11.86], [-5.23, 6.41, 11.86], [-9.02, 7.56, 12.73], [-7.41, 10.08, 12.73], [-8.71, 9.65, 13.59], [-3.79, 5.48, 13.59], [-4.94, 8.0, 14.2], [-7.55, 7.12, 14.2], [-10.18, 10.08, 15.07], [-6.25, 7.56, 15.07], [-6.39, 8.93, 15.93], [-6.1, 6.2, 15.93], [-3.33, 6.2, 16.54], [-9.17, 8.93, 16.54], [-5.09, 5.04, 17.4], [-9.02, 7.56, 17.4], [-4.78, 7.12, 18.26], [-7.72, 8.0, 18.26], [-6.56, 5.48, 18.87], [-5.94, 9.65, 18.87], [-6.25, 7.56, 19.74], [-10.18, 10.08, 19.74], [-8.03, 6.4, 20.6], [-4.46, 8.72, 20.59], [-7.26, 8.73, 21.2], [-5.25, 6.41, 21.21], [-9.09, 7.56, 22.06], [-7.42, 10.07, 22.09], [-8.77, 9.59, 22.88], [-3.8, 5.51, 22.93], [-4.95, 8.12, 23.44], [-7.58, 7.12, 23.42], [-7.79, 5.12, 24.39], [-6.25, 7.58, 24.2], [-6.43, 8.8, 25.27], [-6.0, 6.25, 25.07], [-6.9, 1.09, 7.12], [-0.95, 3.94, 7.11], [0.46, 5.04, 8.15], [-1.16, 2.52, 7.91], [-8.06, 2.24, 8.85], [0.18, 2.82, 8.87], [-9.78, 0.42, 9.55], [-9.19, 4.63, 9.56], [-9.48, 2.52, 10.38], [-2.32, 5.04, 10.41], [-0.14, 1.36, 11.27], [-7.72, 3.68, 11.26], [-10.5, 3.68, 11.86], [-8.46, 1.36, 11.86], [-1.16, 2.52, 12.73], [-10.64, 5.04, 12.73], [-0.85, 4.6, 13.59], [-7.02, 0.44, 13.59], [-8.18, 2.96, 14.2], [-10.78, 2.08, 14.2], [-2.32, 5.04, 15.07], [-9.48, 2.52, 15.07], [-9.63, 3.89, 15.93], [-9.33, 1.15, 15.93], [-6.56, 1.15, 16.54], [-1.3, 3.89, 16.54], [-7.41, 10.08, 17.4], [-1.16, 2.52, 17.4], [-8.01, 2.08, 18.26], [0.15, 2.96, 18.26], [-9.79, 0.44, 18.87], [-9.17, 4.6, 18.87], [-9.48, 2.52, 19.74], [-2.32, 5.04, 19.74], [-0.13, 1.37, 20.58], [-7.72, 3.67, 20.59], [-10.48, 3.69, 21.25], [-8.49, 1.37, 21.24], [-1.09, 2.52, 22.06], [0.46, 5.04, 22.14], [-0.81, 4.61, 23.04], [-7.09, 0.44, 23.02], [-8.14, 3.01, 23.61], [-10.75, 2.17, 23.62], [-10.18, 10.08, 24.38], [-9.4, 2.46, 24.5], [-9.3, 3.74, 25.57], [-9.2, 0.95, 25.06], [-9.22, 6.14, 7.12], [-3.26, 8.98, 7.11], [-1.86, 10.08, 8.15], [-3.47, 7.56, 7.91], [-10.37, 7.28, 8.85], [-2.13, 7.86, 8.87], [-0.99, 5.46, 9.55], [-0.41, 9.67, 9.56], [-0.7, 7.56, 10.38], [-5.55, 0.0, 10.41], [-2.45, 6.4, 11.27], [-10.04, 8.72, 11.26], [-1.72, 8.72, 11.86], [0.32, 6.41, 11.86], [-3.47, 7.56, 12.73], [-1.86, 10.08, 12.73], [-3.16, 9.65, 13.59], [-9.33, 5.48, 13.59], [0.61, 8.0, 14.2], [-2.0, 7.12, 14.2], [-4.63, 10.08, 15.07], [-0.7, 7.56, 15.07], [-0.84, 8.93, 15.93], [-0.55, 6.2, 15.93], [-8.88, 6.2, 16.54], [-3.62, 8.93, 16.54], [0.46, 5.04, 17.4], [-3.47, 7.56, 17.4], [-10.33, 7.12, 18.26], [-2.17, 8.0, 18.26], [-1.01, 5.48, 18.87], [-0.39, 9.65, 18.87], [-0.7, 7.56, 19.74], [-4.63, 10.08, 19.74], [-2.46, 6.41, 20.59], [-10.05, 8.71, 20.58], [-1.68, 8.71, 21.24], [0.3, 6.39, 21.25], [-3.44, 7.59, 22.08], [-2.75, 0.01, 22.09], [-3.09, 9.64, 23.02], [-9.37, 5.47, 23.04], [0.57, 7.91, 23.62], [-2.04, 7.07, 23.61], [-2.39, 4.96, 24.39], [-0.78, 7.62, 24.5], [-0.98, 9.13, 25.06], [-0.88, 6.34, 25.57], [-1.51, 0.71, 36.06], [-2.05, 3.59, 35.84], [-0.52, 2.87, 33.8], [-3.04, 1.43, 33.83], [-1.51, 0.72, 31.55], [-2.04, 3.6, 31.55], [-0.53, 2.82, 29.23], [-3.1, 1.46, 29.27], [-2.43, 0.28, 26.59], [-1.89, 3.61, 27.06], [-4.55, 2.15, 36.06], [-5.08, 5.03, 35.84], [-3.56, 4.31, 33.8], [-6.08, 2.87, 33.83], [-4.55, 2.16, 31.55], [-5.08, 5.04, 31.55], [-3.45, 4.33, 29.4], [-6.04, 2.88, 29.43], [-4.48, 2.62, 26.9], [-5.08, 5.04, 27.58], [-2.58, 6.47, 36.06], [-3.11, 9.35, 35.84], [-1.58, 8.64, 33.8], [-4.1, 7.19, 33.83], [-2.57, 6.48, 31.55], [-3.1, 9.36, 31.55], [-1.57, 8.65, 29.34], [-4.13, 7.21, 29.43], [-2.41, 6.47, 27.24], [-3.58, 8.93, 27.14], [-7.59, 3.59, 36.06], [-8.12, 6.47, 35.84], [-6.6, 5.76, 33.8], [-9.12, 4.31, 33.83], [-7.59, 3.6, 31.55], [-8.12, 6.48, 31.55], [-6.71, 5.76, 29.4], [-9.27, 4.29, 29.3], [-7.76, 3.61, 27.24], [-8.29, 6.47, 27.05], [-5.61, 7.92, 36.06], [-7.06, 0.71, 35.84], [-4.62, 10.08, 33.8], [-7.14, 8.64, 33.83], [-5.61, 7.92, 31.55], [-7.06, 0.72, 31.55], [-4.62, 10.09, 29.3], [-7.06, 8.63, 29.26], [-5.69, 7.46, 26.9], [-6.6, 1.15, 27.15], [-10.63, 5.03, 36.06], [-0.07, 7.91, 35.84], [-9.64, 7.2, 33.8], [-1.06, 5.75, 33.83], [-10.63, 5.04, 31.55], [-0.06, 7.92, 31.55], [-9.63, 7.27, 29.23], [-0.89, 5.8, 29.3], [-10.63, 5.04, 26.79], [-10.03, 8.7, 26.98], [-8.65, 9.36, 36.06], [-10.1, 2.15, 35.84], [-8.58, 1.43, 33.8], [-10.18, 10.08, 33.83], [-8.65, 9.36, 31.55], [-10.1, 2.16, 31.55], [-8.58, 1.44, 29.34], [-11.09, 0.0, 29.45], [-7.76, 9.8, 26.59], [-0.16, 1.37, 26.97]], "largest_force_eV_per_A": 0.055}, "notes_on_the_results": {"warnings": ["The joined cell has rearranged, moving an atom of Pt in ScPt by 1.4 Å, and another search could end elsewhere."]}, "run_times": ["structure search with the learned potential PET-MAD and D3 (262 atoms): 1,010 s on 16 vCPUs (AMD EPYC).", "r²SCAN+rVV10 potentials and edges of a bulk crystal in our DFT code (12 atoms): 5 s on 16 vCPUs (AMD EPYC).", "HSE06 band edges of a bulk crystal in our DFT code (12 atoms): 9 s on 16 vCPUs (AMD EPYC).", "r²SCAN+rVV10 relaxation of a slab in our DFT code, 3 runs (70 to 262 atoms): 101 to 1,202 s each on 16 vCPUs (Intel Xeon).", "r²SCAN+rVV10 single point of a slab in our DFT code (262 atoms): 348 s on 60 vCPUs (Intel Xeon).", "r²SCAN+rVV10 single point of a slab in our DFT code, 2 runs (70 to 192 atoms): 180 to 297 s each on 16 vCPUs (Intel Xeon)."]}